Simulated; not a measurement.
{"series": "Selective deposition: HfCl₄ [hafnium tetrachloride] on a layer of each inhibitor on hydroxylated wurtzite ZnO(0001), with 5.6 bridging OH per nm²", "what_changes": "the inhibitor", "about": "These values are gathered from the members' own records, and the series may have further members that aren't given here. A pair of members is compared in the methods that have both. The methods disagree on it if two put it in opposite orders, each by more than any stated margin, and it's otherwise too close to tell if one is within that margin. Signs are counted likewise. A percentage is null where the mean size is within the margin. Agreement between methods doesn't show that they're right.", "quantities": [{"quantity": "the whole precursor's adsorption energy on the full layer, in eV", "methods_and_checks": ["Plane-wave PAW DFT on slabs in the DFT code. Learned potentials proposed the structures, r²SCAN+rVV10 converged them, and any other method is a single point on those. Energies have no zero-point terms. Each member has the fastest of its searched reactions, by transition-state theory at 250 °C and 10 Pa, so the sort can change along the series. A product can fall back until its by-product leaves, or until a further step uses it up, which is assumed to take a second. An H atom that splits off an arriving molecule on a metal is assumed not to return. The layer is one packing in a small periodic cell, on an ideal slab, and a missing molecule repeats in every cell. A real layer has a range of gaps, and boundaries and dirt, and can spread aside to make room. A co-reactant can also change it, as by hydrolysing a silane's remaining ligands. So these numbers don't say whether a real film grows. No barrier in a layer has been checked against a measurement. Forty cases on layers were searched again, from another seed and with twice the effort. In r²SCAN+rVV10, 76 bound states moved by 0.06 eV on average (5% of the binding), and three were lower by 0.2 to 0.9 eV. 126 reactions' tops moved by 0.15 eV (13% of their mean distance from the gas's level): 12 were lower by 0.2 to 1.3 eV, and 14 higher by 0.2 to 1.0. So the fastest rate at 250 °C moved over a hundredfold on 17 of 75 faces. Both searches share their potentials and their rules for sites, and can miss the same path. These are calculated steps on ideal slabs, and no forecast of whether or where a film grows, even where the methods agree. A rule that we built on such steps called 22 of 50 published cases of selective deposition rightly (44%), where always saying “no selectivity” gets 25."], "members": [{"member": "BuSH [butanethiol]", "r²SCAN+rVV10": -0.33, "rev-vdW-DF2": -0.29, "optB88-vdW": -0.45, "HSE06-D3(BJ)": -0.4}, {"member": "SiMe₃(NMe₂) [(dimethylamino)trimethylsilane]", "note": "It binds more strongly beyond a barrier to its entry.", "r²SCAN+rVV10": -0.33, "rev-vdW-DF2": -0.29, "optB88-vdW": -0.45, "HSE06-D3(BJ)": -0.43, "ωB97M-V": -0.38}, {"member": "aniline", "r²SCAN+rVV10": -0.44, "rev-vdW-DF2": -0.36, "optB88-vdW": -0.55, "HSE06-D3(BJ)": -0.54}], "agreement": {"margin": 0.1, "all methods": {"on_each_member's_sign": {"agree": 3, "disagree": 0}, "on_each_pair's_order": {"agree": 0, "disagree": 0, "too_close_to_tell": 3}}, "rev-vdW-DF2 against r²SCAN+rVV10": {"on_each_member's_sign": {"agree": 3, "disagree": 0}, "on_each_pair's_order": {"agree": 0, "disagree": 0, "too_close_to_tell": 3}, "mean_difference": 0.0533, "mean_absolute_difference_as_percent_of_the_mean_size": 14.5, "mean_absolute_difference_in_changes_between_members_as_percent_of_their_mean_size": null}, "optB88-vdW against r²SCAN+rVV10": {"on_each_member's_sign": {"agree": 3, "disagree": 0}, "on_each_pair's_order": {"agree": 0, "disagree": 0, "too_close_to_tell": 3}, "mean_difference": -0.117, "mean_absolute_difference_as_percent_of_the_mean_size": 31.8, "mean_absolute_difference_in_changes_between_members_as_percent_of_their_mean_size": null}, "HSE06-D3(BJ) against r²SCAN+rVV10": {"on_each_member's_sign": {"agree": 3, "disagree": 0}, "on_each_pair's_order": {"agree": 2, "disagree": 0, "too_close_to_tell": 1}, "mean_difference": -0.09, "mean_absolute_difference_as_percent_of_the_mean_size": 24.5, "mean_absolute_difference_in_changes_between_members_as_percent_of_their_mean_size": null}}}, {"quantity": "the energy of the fastest reaction's top on the full layer, from the reactants, in eV"}, {"quantity": "the whole precursor's adsorption energy on the layer with one molecule missing, in eV", "methods_and_checks": ["Plane-wave PAW DFT on slabs in the DFT code. Learned potentials proposed the structures, r²SCAN+rVV10 converged them, and any other method is a single point on those. Energies have no zero-point terms. Each member has the fastest of its searched reactions, by transition-state theory at 250 °C and 10 Pa, so the sort can change along the series. A product can fall back until its by-product leaves, or until a further step uses it up, which is assumed to take a second. An H atom that splits off an arriving molecule on a metal is assumed not to return. The layer is one packing in a small periodic cell, on an ideal slab, and a missing molecule repeats in every cell. A real layer has a range of gaps, and boundaries and dirt, and can spread aside to make room. A co-reactant can also change it, as by hydrolysing a silane's remaining ligands. So these numbers don't say whether a real film grows. No barrier in a layer has been checked against a measurement. Forty cases on layers were searched again, from another seed and with twice the effort. In r²SCAN+rVV10, 76 bound states moved by 0.06 eV on average (5% of the binding), and three were lower by 0.2 to 0.9 eV. 126 reactions' tops moved by 0.15 eV (13% of their mean distance from the gas's level): 12 were lower by 0.2 to 1.3 eV, and 14 higher by 0.2 to 1.0. So the fastest rate at 250 °C moved over a hundredfold on 17 of 75 faces. Both searches share their potentials and their rules for sites, and can miss the same path. These are calculated steps on ideal slabs, and no forecast of whether or where a film grows, even where the methods agree. A rule that we built on such steps called 22 of 50 published cases of selective deposition rightly (44%), where always saying “no selectivity” gets 25."], "members": [{"member": "BuSH [butanethiol]", "r²SCAN+rVV10": -0.86, "rev-vdW-DF2": -0.36, "optB88-vdW": -0.64, "HSE06-D3(BJ)": -1.0, "ωB97M-V": -1.05}, {"member": "SiMe₃(NMe₂) [(dimethylamino)trimethylsilane]", "r²SCAN+rVV10": -3.58, "rev-vdW-DF2": -3.16, "optB88-vdW": -3.44, "HSE06-D3(BJ)": -3.9, "ωB97M-V": -3.76}, {"member": "aniline", "r²SCAN+rVV10": -0.56, "rev-vdW-DF2": -0.48, "optB88-vdW": -0.72, "HSE06-D3(BJ)": -0.72}], "agreement": {"margin": 0.1, "all methods": {"on_each_member's_sign": {"agree": 3, "disagree": 0}, "on_each_pair's_order": {"agree": 2, "disagree": 1}}, "rev-vdW-DF2 against r²SCAN+rVV10": {"on_each_member's_sign": {"agree": 3, "disagree": 0}, "on_each_pair's_order": {"agree": 2, "disagree": 1}, "mean_difference": 0.333, "mean_absolute_difference_as_percent_of_the_mean_size": 20.0, "mean_absolute_difference_in_changes_between_members_as_percent_of_their_mean_size": 13.9}, "optB88-vdW against r²SCAN+rVV10": {"on_each_member's_sign": {"agree": 3, "disagree": 0}, "on_each_pair's_order": {"agree": 2, "disagree": 0, "too_close_to_tell": 1}, "mean_difference": 0.0667, "mean_absolute_difference_as_percent_of_the_mean_size": 10.4, "mean_absolute_difference_in_changes_between_members_as_percent_of_their_mean_size": 12.6}, "HSE06-D3(BJ) against r²SCAN+rVV10": {"on_each_member's_sign": {"agree": 3, "disagree": 0}, "on_each_pair's_order": {"agree": 3, "disagree": 0}, "mean_difference": -0.207, "mean_absolute_difference_as_percent_of_the_mean_size": 12.4, "mean_absolute_difference_in_changes_between_members_as_percent_of_their_mean_size": 6.0}, "ωB97M-V against r²SCAN+rVV10": {"on_each_member's_sign": {"agree": 2, "disagree": 0}, "on_each_pair's_order": {"agree": 1, "disagree": 0}, "mean_difference": -0.185, "mean_absolute_difference_as_percent_of_the_mean_size": 8.3, "mean_absolute_difference_in_changes_between_members_as_percent_of_their_mean_size": 0.4}}}, {"quantity": "the energy of the fastest reaction's top on the layer with one molecule missing, from the reactants, in eV"}]}